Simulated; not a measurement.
{"material": "R-3m KLaO₂(10-14) on Fm-3m SrS(100)", "family": "junctions of semiconductors and insulators", "design": {"substrate": "SrS", "film": "KLaO2", "fit": 1}, "method": "One abrupt interface between two stoichiometric slabs in vacuum, at 0 K, with the film strained to the substrate. Each crystal was relaxed beforehand in r²SCAN+rVV10 in VASP. The learned potential PET-MAD ranked its faces and endings, and with D3 chose the arrangement, and but for a ferromagnet set the film's thinning and inner displacements and each slab's far face, which DFT holds as they are. r²SCAN+rVV10 in our DFT code (PAW, 480 eV, dipole correction) relaxed up to 6 Å on each side of the interface, and the same atoms of each slab alone, for up to three pairs of endings. The values are those of the pair with the highest work of separation less what its two cuts cost in the potential. Band edges are those of the unstrained bulk crystals in HSE06, plus any spin–orbit shift from r²SCAN in VASP, lined up by the atoms' potentials in each slab's middle, and followed to the interface along any field there.", "check_against_measurements": {"summary": "The valence offsets were compared with published measurements on 103 pairs, whatever face was measured, and the conduction offsets on 40, many of them derived from measured gaps. They were 0.91 and 0.93 eV off (root mean square). Half of the valence offsets were within 0.38 eV, but 19 missed by over 1 eV, and the worst by 3.9 eV. Sorted afterwards, those with a face that is said to be made neutral by a partly filled plane, or with a warning of a field, did no better than predicting no change, and those with a gap of over 6 eV were about 1.2 eV off. The work and the dipole are unchecked. About a fifth of the library was added after this comparison: most of its magnets, ordered alloys and semimetals, every crystal of over 24 atoms, and those with Pr, Nd or a noble gas.", "properties": {"valence offset": {"bar": "missed, with a mean error in a change of 0.92 eV, against a bar of 0.35 and 1.76 for predicting no change", "least_change_taken_as_resolved": "0.95 eV"}, "conduction offset": {"bar": "missed, with a mean error in a change of 0.70 eV, against a bar of 0.35 and 1.42 for predicting no change", "least_change_taken_as_resolved": "0.95 eV"}}}, "known_limit": "Our DFT code often warns that a k-mesh, which is shifted off Γ, lacks the crystal's symmetry. For 107 bulk crystals with that warning, the HSE06 gaps were within 0.1 eV of VASP's. Its effect on the slabs is untested.", "warnings": ["Nothing tests whether the two crystals would react, or whether this interface could be grown. Other faces, endings or oxygen contents can give very different values."], "substrate": {"formula": "SrS", "space_group": "Fm-3m", "lattice_lengths_A": [6.025, 6.025, 6.025], "face": "(100)", "cells_in_the_ending": 1, "outer_planes_before_relaxing": "SrS, SrS at 3.0 Å", "hse06_gap_eV": 3.42, "spin_orbit_coupling_included": true, "bare_ionisation_energy_eV": 5.22, "bare_electron_affinity_eV": 1.8}, "film": {"formula": "KLaO2", "space_group": "R-3m", "lattice_lengths_A": [3.703, 3.703, 18.497], "face": "(10-14)", "cells_in_the_ending": 1, "outer_planes_before_relaxing": "KLaO, O at 0.4 Å, KLaO at 2.8 Å", "hse06_gap_eV": 5.13, "spin_orbit_coupling_included": true, "bare_ionisation_energy_eV": 4.87, "bare_electron_affinity_eV": -0.26}, "fit": "5 cells of KLaO₂(10-14) on 8 of SrS(100), with [3-2-1-1] along [011], in 145.2 Å² and 236 atoms; the film is strained by +2.9% and +1.6% in the plane and −1.4% along its normal", "values": {"valence_offset_eV": -0.59, "conduction_offset_eV": 1.12, "work_of_separation_J_per_m2": 0.42, "shortest_distance_across_A": 2.52, "interface_dipole_eV": -0.94, "alignment": "straddling (type I), with the lower conduction edge in SrS and the higher valence edge in SrS"}, "standard_errors": {}, "definitions": {"valence_offset_eV": "The film's valence edge less the substrate's.", "conduction_offset_eV": "The film's conduction edge less the substrate's.", "work_of_separation_J_per_m2": "The energy to part the interface into two relaxed slabs, with the film still strained.", "shortest_distance_across_A": "The shortest distance between an atom of the substrate and one of the film.", "interface_dipole_eV": "How far joining raises the film's levels against the substrate's, from where a common vacuum level puts them."}, "search": ["the learned potential PET-MAD, with D3's dispersion, relaxed 32 placings, and has a work of separation of 0.43 J/m² for this one", "SrS ends, before relaxing and in one cell of its face, in SrS, SrS at 3.0 Å", "KLaO₂ ends, before relaxing and in one cell of its face, in KLaO, O at 0.4 Å, KLaO at 2.8 Å"], "other_endings": [], "bonding": "shortest distance across 2.52 Å (O–Sr, the film's atom first); contacts within 1.17 times their covalent radii and 0.7 Å of both atoms' shortest: O–Sr 3.4 per nm² at 2.52–3.00 Å, La–S 3.4 per nm² at 3.02–3.57 Å, K–S 3.4 per nm² at 3.08–3.53 Å, K–Sr 2.8 per nm² at 3.41–4.01 Å, La–Sr 1.4 per nm² at 3.58–3.62 Å", "structure": {"cell_A": [[8.521, 0.0, 0.0], [0.0, 17.041, 0.0], [0.0, 0.0, 48.0]], "symbols": "Sr S Sr S Sr S Sr S Sr S Sr S Sr S Sr S Sr S Sr S Sr S Sr S Sr S Sr S Sr S Sr S Sr S Sr S Sr S Sr S Sr S Sr S Sr S Sr S Sr S Sr S Sr S Sr S Sr S Sr S Sr S Sr S Sr S Sr S Sr S Sr S Sr S Sr S Sr S Sr S Sr S Sr S Sr S Sr S Sr S Sr S Sr S Sr S O K La O O K La O O K La O O K La O O K La O O K La O O K La O O K La O O K La O O K La O O K La O O K La O O K La O O K La O O K La O O K La O O K La O O K La O O K La O O K La O O K La O O K La O O K La O O K La O O K La O O K La O O K La O O K La O O K La O O K La O O K La O O K La O O K La O O K La O O K La O", "substrate_atoms": 96, "positions_from_the_learned_potential_A": [[2.13, 2.13, 7.2], [0.0, 4.26, 7.15], [0.0, 0.0, 10.14], [2.13, 2.13, 10.15], [2.13, 2.13, 13.16], [0.0, 0.0, 13.16], [0.0, 0.0, 16.17], [2.13, 2.13, 16.17], [2.16, 2.13, 19.17], [8.52, 17.03, 19.15], [8.41, 16.98, 22.01], [2.06, 2.19, 22.18], [2.13, 6.39, 7.2], [0.0, 8.52, 7.15], [0.0, 4.26, 10.14], [2.13, 6.39, 10.15], [2.13, 6.39, 13.16], [-0.0, 4.26, 13.16], [-0.0, 4.26, 16.17], [2.13, 6.39, 16.17], [2.14, 6.41, 19.22], [0.0, 4.27, 19.15], [8.52, 4.21, 21.99], [2.16, 6.41, 22.31], [2.13, 10.65, 7.2], [0.0, 12.78, 7.15], [0.0, 8.52, 10.14], [2.13, 10.65, 10.15], [2.13, 10.65, 13.16], [-0.0, 8.52, 13.16], [-0.0, 8.52, 16.17], [2.13, 10.65, 16.17], [2.12, 10.63, 19.19], [8.51, 8.51, 19.22], [8.39, 8.48, 22.35], [2.21, 10.66, 22.19], [2.13, 14.91, 7.2], [0.0, 0.0, 7.15], [0.0, 12.78, 10.14], [2.13, 14.92, 10.15], [2.13, 14.91, 13.16], [-0.0, 12.78, 13.16], [-0.0, 12.78, 16.17], [2.13, 14.91, 16.17], [2.14, 14.91, 19.22], [0.0, 12.78, 19.2], [0.06, 12.56, 22.21], [2.12, 14.95, 22.31], [6.39, 2.13, 7.2], [4.26, 4.26, 7.15], [4.27, 0.0, 10.14], [6.39, 2.13, 10.15], [6.39, 2.13, 13.16], [4.26, -0.0, 13.16], [4.26, -0.0, 16.17], [6.39, 2.13, 16.17], [6.36, 2.11, 19.14], [4.25, 17.04, 19.25], [4.15, 0.16, 22.41], [6.44, 2.09, 22.07], [6.39, 6.39, 7.2], [4.26, 8.52, 7.15], [4.27, 4.26, 10.14], [6.39, 6.39, 10.15], [6.39, 6.39, 13.16], [4.26, 4.26, 13.16], [4.26, 4.26, 16.17], [6.39, 6.39, 16.17], [6.38, 6.41, 19.19], [4.26, 4.27, 19.17], [4.4, 4.23, 22.17], [6.36, 6.37, 22.24], [6.39, 10.65, 7.2], [4.26, 12.78, 7.15], [4.27, 8.52, 10.14], [6.39, 10.65, 10.15], [6.39, 10.65, 13.16], [4.26, 8.52, 13.16], [4.26, 8.52, 16.17], [6.39, 10.65, 16.17], [6.4, 10.64, 19.13], [4.25, 8.52, 19.18], [4.22, 8.61, 22.16], [6.32, 10.65, 22.06], [6.39, 14.91, 7.2], [4.26, 0.0, 7.15], [4.27, 12.78, 10.14], [6.39, 14.92, 10.15], [6.39, 14.91, 13.16], [4.26, 12.78, 13.16], [4.26, 12.78, 16.17], [6.39, 14.91, 16.17], [6.38, 14.9, 19.21], [4.26, 12.79, 19.18], [4.32, 12.83, 22.1], [6.4, 14.86, 22.3], [2.73, 14.14, 40.76], [1.54, 16.88, 40.85], [6.57, 1.58, 40.7], [7.2, 16.16, 40.54], [5.14, 15.08, 38.4], [2.29, 14.37, 38.15], [7.44, 16.05, 38.21], [1.17, 0.02, 37.99], [7.63, 15.96, 35.76], [6.49, 1.62, 35.58], [1.38, 16.95, 35.58], [1.95, 14.53, 35.4], [8.44, 13.42, 33.16], [7.3, 16.12, 32.98], [2.19, 14.41, 32.98], [4.46, 15.41, 32.8], [2.43, 14.3, 30.56], [1.29, 17.0, 30.38], [6.41, 1.66, 30.38], [6.98, 16.28, 30.2], [4.88, 15.21, 27.98], [2.0, 14.5, 27.97], [7.15, 16.24, 27.8], [0.96, 0.14, 27.67], [7.46, 16.31, 25.46], [4.5, 15.32, 25.25], [7.8, 13.91, 25.23], [1.48, 14.69, 25.56], [4.43, 0.51, 40.76], [3.24, 3.24, 40.85], [8.27, 4.99, 40.7], [0.39, 2.53, 40.54], [6.84, 1.44, 38.4], [3.99, 0.74, 38.15], [0.62, 2.42, 38.21], [2.87, 3.42, 37.99], [0.81, 2.33, 35.76], [8.2, 5.03, 35.58], [3.09, 3.32, 35.58], [3.65, 0.9, 35.4], [1.62, 16.83, 33.16], [0.49, 2.49, 32.98], [3.9, 0.78, 32.98], [6.17, 1.77, 32.8], [4.13, 0.67, 30.56], [3.0, 3.37, 30.38], [8.11, 5.06, 30.38], [0.16, 2.65, 30.2], [6.59, 1.59, 27.99], [3.81, 0.83, 27.82], [0.35, 2.56, 27.78], [2.67, 3.43, 27.6], [0.61, 2.32, 25.49], [6.37, 1.85, 25.14], [1.27, 16.94, 25.35], [3.49, 0.83, 24.98], [6.14, 3.91, 40.76], [4.95, 6.65, 40.85], [1.45, 8.4, 40.7], [2.09, 5.94, 40.54], [0.03, 4.85, 38.4], [5.7, 4.15, 38.15], [2.32, 5.83, 38.21], [4.58, 6.83, 37.99], [2.52, 5.73, 35.76], [1.38, 8.43, 35.58], [4.79, 6.72, 35.58], [5.36, 4.31, 35.4], [3.33, 3.2, 33.16], [2.19, 5.9, 32.98], [5.6, 4.19, 32.98], [7.87, 5.18, 32.8], [5.84, 4.07, 30.56], [4.7, 6.77, 30.38], [1.3, 8.47, 30.38], [1.86, 6.06, 30.2], [8.34, 5.02, 27.96], [5.52, 4.24, 27.74], [2.1, 5.89, 27.82], [4.42, 6.85, 27.43], [2.31, 5.65, 25.55], [8.26, 5.9, 25.06], [2.79, 3.17, 25.21], [4.76, 4.3, 24.68], [7.84, 7.32, 40.76], [6.65, 10.06, 40.85], [3.16, 11.81, 40.7], [3.8, 9.35, 40.54], [1.73, 8.26, 38.4], [7.4, 7.56, 38.15], [4.03, 9.24, 38.21], [6.28, 10.24, 37.99], [4.22, 9.14, 35.76], [3.09, 11.84, 35.58], [6.5, 10.13, 35.58], [7.06, 7.72, 35.4], [5.03, 6.61, 33.16], [3.89, 9.31, 32.98], [7.3, 7.6, 32.98], [1.05, 8.59, 32.8], [7.54, 7.48, 30.56], [6.41, 10.18, 30.38], [3.0, 11.88, 30.38], [3.57, 9.46, 30.2], [1.64, 8.37, 27.95], [7.32, 7.79, 27.66], [3.87, 9.31, 27.73], [6.07, 10.34, 27.53], [4.28, 8.94, 25.1], [1.58, 9.26, 25.12], [4.32, 6.56, 25.08], [7.71, 8.51, 24.76], [1.03, 10.73, 40.76], [8.36, 13.47, 40.85], [4.86, 15.22, 40.7], [5.5, 12.76, 40.54], [3.43, 11.67, 38.4], [0.58, 10.96, 38.15], [5.73, 12.64, 38.21], [7.99, 13.65, 37.99], [5.93, 12.55, 35.76], [4.79, 15.25, 35.58], [8.2, 13.54, 35.58], [0.25, 11.12, 35.4], [6.73, 10.02, 33.16], [5.6, 12.72, 32.98], [0.49, 11.01, 32.98], [2.76, 12.0, 32.8], [0.73, 10.89, 30.56], [8.11, 13.59, 30.38], [4.7, 15.29, 30.38], [5.27, 12.87, 30.2], [3.17, 11.65, 27.92], [0.36, 11.19, 27.76], [5.42, 12.76, 27.74], [7.63, 13.79, 27.59], [5.52, 12.76, 25.41], [2.65, 12.36, 25.16], [6.43, 10.34, 25.06], [8.43, 11.76, 24.72]], "relaxed_positions_A": [[2.13, 2.13, 7.2], [0.0, 4.26, 7.15], [0.0, 0.0, 10.14], [2.13, 2.13, 10.15], [2.13, 2.13, 13.16], [0.0, 0.0, 13.16], [0.0, 0.0, 16.17], [2.13, 2.13, 16.17], [2.16, 2.13, 19.17], [8.52, 17.03, 19.15], [8.43, 16.99, 22.02], [2.08, 2.2, 22.16], [2.13, 6.39, 7.2], [0.0, 8.52, 7.15], [0.0, 4.26, 10.14], [2.13, 6.39, 10.15], [2.13, 6.39, 13.16], [0.0, 4.26, 13.16], [0.0, 4.26, 16.17], [2.13, 6.39, 16.17], [2.14, 6.41, 19.22], [0.0, 4.26, 19.14], [8.52, 4.21, 22.0], [2.16, 6.4, 22.31], [2.13, 10.65, 7.2], [0.0, 12.78, 7.15], [0.0, 8.52, 10.14], [2.13, 10.65, 10.15], [2.13, 10.65, 13.16], [0.0, 8.52, 13.16], [0.0, 8.52, 16.17], [2.13, 10.65, 16.17], [2.12, 10.63, 19.19], [8.52, 8.51, 19.22], [8.39, 8.48, 22.36], [2.21, 10.65, 22.19], [2.13, 14.91, 7.2], [0.0, 0.0, 7.15], [0.0, 12.78, 10.14], [2.13, 14.92, 10.15], [2.13, 14.91, 13.16], [0.0, 12.78, 13.16], [0.0, 12.78, 16.17], [2.13, 14.91, 16.17], [2.14, 14.91, 19.22], [0.01, 12.77, 19.2], [0.06, 12.56, 22.21], [2.13, 14.94, 22.28], [6.39, 2.13, 7.2], [4.26, 4.26, 7.15], [4.27, 0.0, 10.14], [6.39, 2.13, 10.15], [6.39, 2.13, 13.16], [4.26, 0.0, 13.16], [4.26, 0.0, 16.17], [6.39, 2.13, 16.17], [6.36, 2.11, 19.13], [4.25, 17.04, 19.24], [4.15, 0.16, 22.42], [6.44, 2.09, 22.07], [6.39, 6.39, 7.2], [4.26, 8.52, 7.15], [4.27, 4.26, 10.14], [6.39, 6.39, 10.15], [6.39, 6.39, 13.16], [4.26, 4.26, 13.16], [4.26, 4.26, 16.17], [6.39, 6.39, 16.17], [6.38, 6.41, 19.18], [4.26, 4.27, 19.17], [4.41, 4.24, 22.18], [6.37, 6.37, 22.22], [6.39, 10.65, 7.2], [4.26, 12.78, 7.15], [4.27, 8.52, 10.14], [6.39, 10.65, 10.15], [6.39, 10.65, 13.16], [4.26, 8.52, 13.16], [4.26, 8.52, 16.17], [6.39, 10.65, 16.17], [6.4, 10.63, 19.13], [4.26, 8.52, 19.18], [4.22, 8.6, 22.16], [6.32, 10.64, 22.06], [6.39, 14.91, 7.2], [4.26, 0.0, 7.15], [4.27, 12.78, 10.14], [6.39, 14.92, 10.15], [6.39, 14.91, 13.16], [4.26, 12.78, 13.16], [4.26, 12.78, 16.17], [6.39, 14.91, 16.17], [6.38, 14.9, 19.21], [4.26, 12.78, 19.18], [4.34, 12.82, 22.1], [6.42, 14.86, 22.29], [2.72, 14.15, 40.77], [1.53, 16.89, 40.85], [6.56, 1.6, 40.71], [7.2, 16.18, 40.54], [5.13, 15.09, 38.4], [2.28, 14.38, 38.15], [7.43, 16.07, 38.21], [1.16, 0.03, 38.0], [7.62, 15.97, 35.77], [6.49, 1.63, 35.59], [1.37, 16.96, 35.58], [1.94, 14.54, 35.4], [8.43, 13.44, 33.17], [7.29, 16.14, 32.99], [2.18, 14.43, 32.99], [4.45, 15.42, 32.8], [2.42, 14.31, 30.57], [1.29, 17.01, 30.39], [6.4, 1.67, 30.39], [6.97, 16.29, 30.2], [4.88, 15.22, 27.98], [1.98, 14.5, 27.98], [7.14, 16.25, 27.8], [0.96, 0.15, 27.67], [7.47, 16.32, 25.44], [4.51, 15.32, 25.23], [7.81, 13.9, 25.24], [1.48, 14.68, 25.56], [4.43, 0.52, 40.77], [3.23, 3.26, 40.85], [8.26, 5.01, 40.71], [0.38, 2.54, 40.54], [6.83, 1.46, 38.4], [3.98, 0.75, 38.15], [0.61, 2.43, 38.21], [2.87, 3.44, 38.0], [0.8, 2.34, 35.77], [8.19, 5.04, 35.59], [3.08, 3.33, 35.58], [3.65, 0.91, 35.4], [1.61, 16.85, 33.17], [0.48, 2.5, 32.99], [3.89, 0.79, 32.99], [6.16, 1.79, 32.8], [4.13, 0.68, 30.57], [2.99, 3.38, 30.39], [8.1, 5.08, 30.39], [0.15, 2.66, 30.2], [6.58, 1.59, 28.0], [3.81, 0.84, 27.82], [0.34, 2.57, 27.78], [2.67, 3.44, 27.59], [0.61, 2.34, 25.48], [6.37, 1.84, 25.14], [1.28, 16.94, 25.37], [3.51, 0.84, 24.98], [6.13, 3.93, 40.77], [4.94, 6.66, 40.85], [1.44, 8.41, 40.71], [2.08, 5.95, 40.54], [0.02, 4.86, 38.4], [5.69, 4.16, 38.15], [2.32, 5.84, 38.21], [4.57, 6.84, 38.0], [2.51, 5.75, 35.77], [1.37, 8.45, 35.59], [4.78, 6.74, 35.58], [5.35, 4.32, 35.4], [3.32, 3.21, 33.17], [2.18, 5.91, 32.99], [5.59, 4.2, 32.99], [7.86, 5.19, 32.8], [5.83, 4.09, 30.57], [4.69, 6.79, 30.39], [1.29, 8.48, 30.39], [1.85, 6.07, 30.2], [8.33, 5.03, 27.96], [5.51, 4.23, 27.73], [2.1, 5.91, 27.82], [4.43, 6.85, 27.46], [2.33, 5.67, 25.55], [8.26, 5.88, 25.05], [2.79, 3.19, 25.21], [4.81, 4.31, 24.72], [7.83, 7.33, 40.77], [6.64, 10.07, 40.85], [3.15, 11.82, 40.71], [3.79, 9.36, 40.54], [1.72, 8.27, 38.4], [7.39, 7.57, 38.15], [4.02, 9.25, 38.21], [6.27, 10.25, 38.0], [4.21, 9.15, 35.77], [3.08, 11.85, 35.59], [6.49, 10.14, 35.58], [7.05, 7.73, 35.4], [5.02, 6.62, 33.17], [3.89, 9.32, 32.99], [7.3, 7.61, 32.99], [1.05, 8.6, 32.8], [7.53, 7.49, 30.57], [6.4, 10.19, 30.39], [2.99, 11.89, 30.39], [3.56, 9.48, 30.2], [1.62, 8.37, 27.96], [7.31, 7.78, 27.65], [3.86, 9.32, 27.73], [6.08, 10.36, 27.54], [4.26, 8.98, 25.14], [1.55, 9.28, 25.12], [4.35, 6.58, 25.12], [7.68, 8.49, 24.78], [1.02, 10.74, 40.77], [8.35, 13.48, 40.85], [4.85, 15.23, 40.71], [5.49, 12.77, 40.54], [3.43, 11.68, 38.4], [0.58, 10.98, 38.15], [5.72, 12.66, 38.21], [7.98, 13.66, 38.0], [5.92, 12.56, 35.77], [4.78, 15.26, 35.59], [8.19, 13.55, 35.58], [0.24, 11.14, 35.4], [6.72, 10.03, 33.17], [5.59, 12.73, 32.99], [0.48, 11.02, 32.99], [2.75, 12.01, 32.8], [0.72, 10.9, 30.57], [8.1, 13.6, 30.39], [4.7, 15.3, 30.39], [5.26, 12.88, 30.2], [3.16, 11.66, 27.93], [0.36, 11.17, 27.77], [5.41, 12.77, 27.74], [7.62, 13.79, 27.6], [5.51, 12.75, 25.4], [2.64, 12.35, 25.17], [6.41, 10.34, 25.07], [8.43, 11.74, 24.74]], "largest_force_eV_per_A": 0.069}, "run_times": ["structure search with the learned potential PET-MAD and D3 (236 atoms): 303 s on 16 vCPUs (AMD EPYC).", "r²SCAN+rVV10 potentials and edges of a bulk crystal in our DFT code, 2 runs (2 to 4 atoms): 4 s each on 16 vCPUs (AMD EPYC).", "HSE06 band edges of a bulk crystal in our DFT code, 2 runs (2 to 4 atoms): 4 to 6 s each on 16 vCPUs (AMD EPYC).", "r²SCAN+rVV10 relaxation of a slab in our DFT code, 3 runs (96 to 236 atoms): 86 to 750 s each on 16 vCPUs (AMD EPYC).", "r²SCAN+rVV10 single point of a slab in our DFT code (236 atoms): 329 s on 60 vCPUs (AMD EPYC).", "r²SCAN+rVV10 single point of a slab in our DFT code, 2 runs (96 to 140 atoms): 90 to 148 s each on 16 vCPUs (AMD EPYC)."]}